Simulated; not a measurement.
{"material": "Pbam PbZrO₃(001) on P4mm BaTiO₃(100)", "family": "junctions of semiconductors and insulators", "design": {"substrate": "BaTiO3", "film": "PbZrO3", "fit": 1}, "method": "One abrupt interface between two stoichiometric slabs in vacuum, at 0 K, with the film strained to the substrate. Indices are on the axes of each space group's standard setting. Each crystal was relaxed beforehand in r²SCAN+rVV10 in VASP. The learned potential PET-MAD ranked its faces and endings, and with D3 chose the arrangement, and but for magnetic metals and some other magnets set the film's thinning and inner displacements and each slab's far face, which DFT holds as they are. r²SCAN+rVV10 in our DFT code (PAW, 480 eV, dipole correction) relaxed up to 6 Å on each side of the interface, and the same atoms of each slab alone, for up to three pairs of endings. The values are those of the pair with the highest work of separation less the cost of its two cuts, which is the potential's less what the bare slabs gain in DFT. Band edges are those of the unstrained bulk crystals in HSE06, plus any spin–orbit shift from r²SCAN in VASP, lined up by the atoms' potentials in each slab's middle, and followed to the interface along any field there.", "check_against_measurements": {"summary": "The valence offsets were compared with published measurements on 103 pairs, whatever face was measured, and the conduction offsets on 40, many of them derived from measured gaps. They were 0.91 and 0.93 eV off (root mean square). Half of the valence offsets were within 0.38 eV, but 19 missed by over 1 eV, and the worst by 3.9 eV. Sorted afterwards, those with a face that is said to be made neutral by a partly filled plane, or with a warning of a field, did no better than predicting no change, and those with a gap of over 6 eV were about 1.2 eV off. The work and the dipole are unchecked. About a fifth of the library was added after this comparison: most of its magnets, ordered alloys and semimetals, every crystal of over 24 atoms, and those with Pr, Nd or a noble gas.", "properties": {"valence offset": {"bar": "missed, with a mean error in a change of 0.92 eV, against a bar of 0.35 and 1.76 for predicting no change", "least_change_taken_as_resolved": "0.95 eV"}, "conduction offset": {"bar": "missed, with a mean error in a change of 0.70 eV, against a bar of 0.35 and 1.42 for predicting no change", "least_change_taken_as_resolved": "0.95 eV"}}}, "warnings": ["Only those faces of PbZrO₃ that have small cells were tried, so it may have one of lower energy.", "Nothing tests how far the two crystals would react in time, or whether this interface could be grown. Other faces, endings or oxygen contents can give very different values."], "substrate": {"formula": "BaTiO3", "space_group": "P4mm", "lattice_lengths_A": [3.976, 3.976, 4.038], "face": "(100)", "cells_in_the_ending": 1, "outer_planes_before_relaxing": "TiO₂, BaO at 2.0 Å", "on_the_relaxed_bare_face": "each element's outermost atom lies at a depth of 0.0 Å for O, 0.1 Å for Ti and 1.9 Å for Ba", "hse06_gap_eV": 3.28, "r2scan_rvv10_gap_without_spin_orbit_coupling_eV": 2.21, "spin_orbit_coupling_included": true, "bare_ionisation_energy_eV": 7.46, "bare_electron_affinity_eV": 4.17}, "film": {"formula": "PbZrO3", "space_group": "Pbam", "lattice_lengths_A": [5.88, 11.804, 8.193], "face": "(001)", "cells_in_the_ending": 1, "outer_planes_before_relaxing": "Zr₄O₄, O₄ at 0.5 Å, Pb₄O₄ at 2.3 Å", "on_the_relaxed_bare_face": "each element's outermost atom lies at a depth of 0.0 Å for O, 0.7 Å for Zr and 2.4 Å for Pb", "note": "The lattice lengths are the unstrained crystal's, and the bare levels the strained film's.", "hse06_gap_eV": 3.53, "r2scan_rvv10_gap_without_spin_orbit_coupling_eV": 3.12, "spin_orbit_coupling_included": true, "bare_ionisation_energy_eV": 6.02, "bare_electron_affinity_eV": 2.49}, "fit": "1 cell of PbZrO₃(001) on 4 of BaTiO₃(100), with [100] along [011], in 64.2 Å² and 220 atoms; the film is strained by −3.0% and −4.6% in the plane and +3.2% along its normal", "values": {"valence_offset_eV": 0.77, "conduction_offset_eV": 1.02, "work_of_separation_J_per_m2": 2.49, "shortest_distance_across_A": 1.97, "interface_dipole_eV": -0.67, "alignment": "staggered (type II), with the lower conduction edge in BaTiO₃ and the higher valence edge in PbZrO₃"}, "standard_errors": {"work_of_separation_J_per_m2": 0.03, "valence_offset_eV": 0.01, "conduction_offset_eV": 0.01, "interface_dipole_eV": 0.04}, "definitions": {"valence_offset_eV": "The film's valence edge less the substrate's.", "conduction_offset_eV": "The film's conduction edge less the substrate's.", "work_of_separation_J_per_m2": "The energy to part the interface into two relaxed slabs, with the film still strained.", "shortest_distance_across_A": "The shortest distance between an atom of the substrate and one of the film.", "interface_dipole_eV": "How far joining raises the film's levels against the substrate's, from where a common vacuum level puts them.", "standard_errors": "Rough allowances for tied endings, a field in a slab, charge in r²SCAN's bands or a semimetal's gap on the k-mesh. They aren't statistical, and leave out the method's own error."}, "search": ["the learned potential PET-MAD, with D3's dispersion, relaxed 48 placings of 6 pairs of endings, and has a work of separation of 2.52 J/m² for this one", "BaTiO₃ ends, before relaxing and in one cell of its face, in TiO₂, BaO at 2.0 Å", "PbZrO₃ ends, before relaxing and in one cell of its face, in Zr₄O₄, O₄ at 0.5 Å, Pb₄O₄ at 2.3 Å"], "other_endings": ["in the same DFT with PbZrO₃ ending in O₄, Zr₄O₄ at 0.5 Å, Pb₄O₄ at 2.4 Å, which ranks 0.04 J/m² behind: valence offset +0.76 eV, conduction offset +1.01 eV, dipole −0.59 eV and work of separation 2.43 J/m², with a bare ionisation energy of 6.12 eV for PbZrO₃ and O–Ti nearest across (its joined cell's furthest atom, of O, moved 0.83 Å)", "in the same DFT with BaTiO₃ ending in BaO, TiO₂ at 2.0 Å and PbZrO₃ ending in O₄, Zr₄O₄ at 0.5 Å, Pb₄O₄ at 2.4 Å, which ranks 0.14 J/m² behind: valence offset +0.56 eV, conduction offset +0.81 eV, dipole +2.84 eV and work of separation 2.33 J/m², with a bare ionisation energy of 3.83 eV for BaTiO₃, a bare ionisation energy of 6.12 eV for PbZrO₃ and Zr–O nearest across (its joined cell's furthest atom, of O, moved 0.71 Å)", "another pair of endings ties with the first, in this ranking or in the potential's alone, so its values could have come first"], "bonding": "shortest distance across 1.97 Å (O–Ti, the film's atom first); contacts within 1.17 times their covalent radii and 0.7 Å of both atoms' shortest: O–Ti 6.2 per nm² at 1.97–2.00 Å, Zr–O 6.2 per nm² at 2.20–2.21 Å", "structure": {"cell_A": [[3.976, 4.038, 0.0], [-7.952, 8.076, 0.0], [0.0, 0.0, 57.6]], "symbols": "Ba O Ti O O Ba O Ti O O Ba O Ti O O Ba O Ti O O Ba O Ti O O Ba O Ti O O Ba O Ti O O Ba O Ti O O Ba O Ti O O Ba O Ti O O Ba O Ti O O Ba O Ti O O Ba O Ti O O Ba O Ti O O Ba O Ti O O Ba O Ti O O Ba O Ti O O Ba O Ti O O Ba O Ti O O Ba O Ti O O Pb Pb Pb Pb O O O O O O O O Zr Zr Zr Zr O O O O Pb Pb Pb Pb O O O O O O O O Zr Zr Zr Zr O O O O Pb Pb Pb Pb O O O O O O O O Zr Zr Zr Zr O O O O Pb Pb Pb Pb O O O O O O O O Zr Zr Zr Zr O O O O Pb Pb Pb Pb O O O O O O O O Zr Zr Zr Zr O O O O Pb Pb Pb Pb O O O O O O O O Zr Zr Zr Zr O O O O", "substrate_atoms": 100, "positions_from_the_learned_potential_A": [[-3.97, 4.06, 7.03], [-2.0, 6.01, 6.98], [-1.97, 6.11, 8.87], [-1.99, 8.01, 8.88], [-3.98, 6.02, 8.89], [-3.97, 4.05, 10.93], [-1.99, 6.01, 10.92], [-1.99, 6.13, 12.89], [-1.99, 7.99, 12.89], [-3.98, 6.01, 12.89], [-3.98, 4.05, 14.88], [-1.99, 6.01, 14.88], [-1.99, 6.13, 16.87], [-1.99, 7.99, 16.87], [-3.98, 6.01, 16.87], [-3.98, 4.05, 18.86], [-1.99, 6.01, 18.86], [-2.05, 6.14, 20.83], [-1.97, 7.98, 20.84], [-3.93, 6.01, 20.86], [-3.99, 4.07, 22.85], [-1.98, 5.99, 22.84], [-1.99, 6.19, 24.77], [-1.99, 7.94, 24.71], [-3.97, 5.96, 24.99], [-3.97, 8.1, 7.03], [-2.0, 10.04, 6.98], [-5.95, 6.11, 8.87], [-5.97, 8.01, 8.88], [-3.98, 10.06, 8.89], [-3.97, 8.09, 10.93], [-1.99, 10.05, 10.92], [-5.96, 6.13, 12.89], [-5.96, 7.99, 12.89], [-3.98, 10.05, 12.89], [-3.98, 8.09, 14.88], [-1.99, 10.05, 14.88], [-5.96, 6.13, 16.87], [-5.96, 7.99, 16.87], [-3.98, 10.05, 16.87], [-3.98, 8.09, 18.86], [-1.99, 10.05, 18.86], [-6.02, 6.14, 20.82], [-5.95, 7.98, 20.84], [-3.94, 10.04, 20.86], [-3.98, 8.11, 22.85], [-1.97, 10.02, 22.83], [-5.96, 6.2, 24.76], [-5.96, 7.94, 24.68], [-3.97, 10.0, 24.99], [0.01, 0.02, 7.03], [-5.97, 10.04, 6.98], [2.0, 2.07, 8.87], [1.99, 3.97, 8.88], [-0.01, 1.98, 8.89], [0.0, 0.01, 10.93], [-5.97, 10.05, 10.92], [1.99, 2.09, 12.89], [1.99, 3.95, 12.89], [0.0, 1.97, 12.89], [0.0, 0.01, 14.88], [-5.96, 10.05, 14.88], [1.99, 2.09, 16.87], [1.99, 3.95, 16.87], [0.0, 1.97, 16.87], [0.0, 0.01, 18.86], [-5.96, 10.05, 18.86], [1.93, 2.1, 20.83], [2.0, 3.94, 20.84], [0.04, 1.97, 20.85], [-0.01, 0.03, 22.85], [-5.95, 10.03, 22.84], [1.99, 2.15, 24.77], [1.99, 3.9, 24.71], [0.0, 1.92, 24.99], [0.01, 4.06, 7.03], [1.98, 6.01, 6.98], [-1.97, 2.07, 8.87], [-1.99, 3.97, 8.88], [-0.01, 6.02, 8.89], [0.0, 4.05, 10.93], [1.99, 6.01, 10.92], [-1.99, 2.09, 12.89], [-1.99, 3.95, 12.89], [0.0, 6.01, 12.89], [0.0, 4.05, 14.88], [1.99, 6.01, 14.88], [-1.99, 2.09, 16.87], [-1.99, 3.95, 16.87], [0.0, 6.01, 16.87], [0.0, 4.05, 18.86], [1.99, 6.01, 18.86], [-2.05, 2.1, 20.82], [-1.97, 3.94, 20.84], [0.04, 6.01, 20.85], [0.0, 4.07, 22.85], [2.0, 5.99, 22.83], [-1.98, 2.17, 24.76], [-1.98, 3.92, 24.68], [0.01, 5.97, 24.99], [-2.29, 3.54, 50.61], [-1.77, 7.97, 50.62], [1.79, 3.46, 50.58], [-5.86, 8.04, 50.56], [-3.86, 5.14, 50.33], [-0.2, 6.38, 50.33], [-4.62, 9.91, 50.34], [0.55, 1.6, 50.34], [-1.96, 2.29, 48.7], [-2.1, 9.22, 48.7], [-4.57, 7.7, 48.65], [0.51, 3.82, 48.65], [-0.03, 1.74, 48.32], [-4.03, 9.77, 48.31], [-4.05, 5.74, 48.31], [-0.01, 5.78, 48.31], [-4.01, 11.81, 48.26], [-2.03, 5.74, 48.16], [-0.05, 7.77, 47.69], [-6.0, 9.8, 47.69], [-2.17, 3.68, 46.19], [-1.9, 7.83, 46.19], [1.91, 3.62, 46.19], [-5.96, 7.89, 46.2], [-4.36, 5.98, 46.21], [0.3, 5.53, 46.21], [-3.73, 9.55, 46.21], [-0.33, 1.96, 46.21], [-0.05, 7.77, 44.56], [-6.0, 9.8, 44.59], [-4.02, 11.81, 44.23], [-2.03, 5.74, 44.29], [-4.01, 9.79, 44.11], [-0.04, 1.72, 44.11], [-0.03, 5.75, 44.11], [-4.02, 5.76, 44.11], [-2.07, 9.48, 43.8], [-1.99, 2.04, 43.8], [0.27, 3.78, 43.85], [-4.33, 7.74, 43.86], [-2.1, 3.63, 41.98], [-1.95, 7.88, 41.99], [1.86, 3.65, 41.98], [-5.92, 7.86, 41.99], [-3.95, 5.31, 41.99], [-0.11, 6.2, 41.99], [-4.47, 9.82, 41.99], [0.42, 1.68, 41.99], [-1.99, 2.03, 40.18], [-2.07, 9.48, 40.18], [-4.33, 7.74, 40.12], [0.26, 3.78, 40.12], [-0.04, 1.72, 39.86], [-4.01, 9.79, 39.86], [-4.02, 5.76, 39.86], [-0.03, 5.75, 39.86], [-4.01, 11.81, 39.74], [-2.03, 5.75, 39.68], [-0.04, 7.78, 39.41], [-6.0, 9.8, 39.38], [-2.18, 3.64, 37.75], [-1.88, 7.88, 37.76], [1.87, 3.59, 37.76], [-5.92, 7.91, 37.76], [-4.37, 5.93, 37.76], [0.31, 5.58, 37.76], [-3.79, 9.52, 37.76], [-0.27, 2.0, 37.76], [-0.05, 7.77, 36.1], [-6.0, 9.8, 36.13], [-4.02, 11.81, 35.77], [-2.03, 5.74, 35.83], [-4.01, 9.79, 35.65], [-0.04, 1.72, 35.65], [-0.03, 5.75, 35.65], [-4.02, 5.76, 35.65], [-2.07, 9.48, 35.34], [-1.99, 2.04, 35.34], [0.27, 3.78, 35.39], [-4.33, 7.74, 35.4], [-2.1, 3.63, 33.53], [-1.95, 7.88, 33.53], [1.86, 3.65, 33.53], [-5.92, 7.86, 33.53], [-3.95, 5.31, 33.53], [-0.11, 6.2, 33.53], [-4.47, 9.82, 33.53], [0.42, 1.68, 33.53], [1.99, 5.48, 31.78], [-2.03, 9.31, 31.65], [-4.47, 7.78, 31.52], [-0.31, 3.79, 31.57], [-0.01, 1.74, 31.4], [-4.02, 9.83, 31.42], [-3.99, 5.77, 31.43], [-0.02, 5.8, 31.42], [-7.53, 7.79, 31.36], [-2.01, 6.21, 31.25], [-3.51, 3.78, 31.2], [1.98, 2.17, 31.09], [-2.1, 3.68, 29.28], [-1.98, 7.95, 29.3], [1.97, 3.88, 29.2], [-6.01, 7.71, 29.33], [-4.41, 5.85, 29.33], [0.43, 5.79, 29.31], [-3.57, 9.83, 29.32], [-0.41, 1.8, 29.32], [-0.01, 7.84, 27.58], [-5.96, 9.87, 26.76], [-4.03, 11.87, 27.54], [-1.98, 5.85, 26.76], [-3.97, 9.82, 27.17], [-0.01, 1.75, 27.17], [0.01, 5.78, 27.16], [-3.99, 5.81, 27.17], [-1.98, 9.96, 26.73], [2.0, 5.96, 26.73], [0.14, 3.8, 27.48], [-3.9, 7.83, 27.53]], "relaxed_positions_A": [[-3.97, 4.06, 7.03], [-2.0, 6.01, 6.98], [-1.97, 6.11, 8.87], [-1.99, 8.01, 8.88], [-3.98, 6.02, 8.89], [-3.97, 4.05, 10.93], [-1.99, 6.01, 10.92], [-1.99, 6.13, 12.89], [-1.99, 7.99, 12.89], [-3.98, 6.01, 12.89], [-3.98, 4.05, 14.88], [-1.99, 6.01, 14.88], [-1.99, 6.13, 16.87], [-1.99, 7.99, 16.87], [-3.98, 6.01, 16.87], [-3.98, 4.05, 18.86], [-1.99, 6.01, 18.86], [-2.05, 6.14, 20.84], [-1.97, 7.98, 20.83], [-3.94, 6.01, 20.85], [-3.99, 4.07, 22.86], [-1.98, 6.0, 22.83], [-1.99, 6.19, 24.78], [-1.99, 7.94, 24.71], [-3.98, 5.96, 24.99], [-3.97, 8.1, 7.03], [-2.0, 10.04, 6.98], [-5.95, 6.11, 8.87], [-5.97, 8.01, 8.88], [-3.98, 10.06, 8.89], [-3.97, 8.09, 10.93], [-1.99, 10.05, 10.92], [-5.96, 6.13, 12.89], [-5.96, 7.99, 12.89], [-3.98, 10.05, 12.89], [-3.98, 8.09, 14.88], [-1.99, 10.05, 14.88], [-5.96, 6.13, 16.87], [-5.96, 7.99, 16.87], [-3.98, 10.05, 16.87], [-3.98, 8.09, 18.86], [-1.99, 10.05, 18.86], [-6.02, 6.14, 20.84], [-5.95, 7.98, 20.84], [-3.94, 10.05, 20.86], [-3.98, 8.11, 22.86], [-1.98, 10.02, 22.82], [-5.97, 6.2, 24.77], [-5.96, 7.95, 24.68], [-3.97, 10.0, 24.98], [0.01, 0.02, 7.03], [-5.97, 10.04, 6.98], [2.0, 2.07, 8.87], [1.99, 3.97, 8.88], [-0.01, 1.98, 8.89], [0.0, 0.01, 10.93], [-5.97, 10.05, 10.92], [1.99, 2.09, 12.89], [1.99, 3.95, 12.89], [0.0, 1.97, 12.89], [0.0, 0.01, 14.88], [-5.96, 10.05, 14.88], [1.99, 2.09, 16.87], [1.99, 3.95, 16.87], [0.0, 1.97, 16.87], [0.0, 0.01, 18.86], [-5.96, 10.05, 18.86], [1.93, 2.1, 20.84], [2.0, 3.94, 20.83], [0.04, 1.97, 20.86], [-0.01, 0.03, 22.86], [-5.95, 10.04, 22.83], [1.99, 2.15, 24.78], [1.99, 3.9, 24.71], [-0.0, 1.92, 24.98], [0.01, 4.06, 7.03], [1.98, 6.01, 6.98], [-1.97, 2.07, 8.87], [-1.99, 3.97, 8.88], [-0.01, 6.02, 8.89], [0.0, 4.05, 10.93], [1.99, 6.01, 10.92], [-1.99, 2.09, 12.89], [-1.99, 3.95, 12.89], [0.0, 6.01, 12.89], [0.0, 4.05, 14.88], [1.99, 6.01, 14.88], [-1.99, 2.09, 16.87], [-1.99, 3.95, 16.87], [0.0, 6.01, 16.87], [0.0, 4.05, 18.86], [1.99, 6.01, 18.86], [-2.04, 2.1, 20.84], [-1.97, 3.94, 20.84], [0.04, 6.01, 20.86], [-0.0, 4.07, 22.86], [2.0, 5.99, 22.82], [-1.98, 2.17, 24.77], [-1.99, 3.92, 24.68], [0.0, 5.97, 24.99], [-2.29, 3.54, 50.62], [-1.77, 7.98, 50.63], [1.79, 3.47, 50.59], [-5.86, 8.04, 50.57], [-3.86, 5.14, 50.34], [-0.2, 6.38, 50.34], [-4.62, 9.91, 50.34], [0.55, 1.6, 50.35], [-1.96, 2.29, 48.71], [-2.1, 9.22, 48.71], [-4.57, 7.7, 48.66], [0.51, 3.82, 48.66], [-0.03, 1.74, 48.33], [-4.03, 9.77, 48.32], [-4.05, 5.74, 48.32], [-0.01, 5.78, 48.32], [-4.01, 11.81, 48.27], [-2.03, 5.74, 48.17], [-0.05, 7.77, 47.7], [-6.0, 9.8, 47.7], [-2.17, 3.68, 46.2], [-1.9, 7.83, 46.2], [1.91, 3.62, 46.2], [-5.96, 7.89, 46.21], [-4.36, 5.98, 46.22], [0.3, 5.53, 46.22], [-3.73, 9.55, 46.22], [-0.33, 1.96, 46.22], [-0.05, 7.78, 44.57], [-6.0, 9.8, 44.6], [-4.02, 11.81, 44.24], [-2.03, 5.74, 44.3], [-4.01, 9.79, 44.12], [-0.04, 1.72, 44.12], [-0.03, 5.75, 44.12], [-4.02, 5.76, 44.12], [-2.07, 9.48, 43.81], [-1.99, 2.04, 43.81], [0.27, 3.78, 43.86], [-4.33, 7.74, 43.87], [-2.1, 3.63, 41.99], [-1.95, 7.88, 42.0], [1.86, 3.65, 41.99], [-5.92, 7.86, 42.0], [-3.95, 5.32, 42.0], [-0.11, 6.2, 42.0], [-4.47, 9.82, 42.0], [0.42, 1.68, 42.0], [-1.99, 2.03, 40.19], [-2.07, 9.48, 40.19], [-4.33, 7.74, 40.13], [0.26, 3.78, 40.13], [-0.04, 1.72, 39.87], [-4.01, 9.79, 39.87], [-4.02, 5.76, 39.87], [-0.03, 5.75, 39.87], [-4.01, 11.81, 39.75], [-2.03, 5.75, 39.69], [-0.04, 7.78, 39.42], [-6.0, 9.8, 39.39], [-2.18, 3.64, 37.76], [-1.88, 7.88, 37.77], [1.87, 3.59, 37.77], [-5.92, 7.92, 37.77], [-4.37, 5.93, 37.77], [0.31, 5.58, 37.77], [-3.79, 9.52, 37.77], [-0.27, 2.0, 37.77], [-0.05, 7.78, 36.11], [-6.0, 9.8, 36.14], [-4.02, 11.81, 35.78], [-2.03, 5.74, 35.84], [-4.01, 9.79, 35.66], [-0.04, 1.72, 35.66], [-0.03, 5.75, 35.66], [-4.02, 5.76, 35.66], [-2.07, 9.48, 35.35], [-1.99, 2.04, 35.35], [0.27, 3.78, 35.4], [-4.33, 7.74, 35.41], [-2.1, 3.63, 33.54], [-1.95, 7.88, 33.54], [1.86, 3.65, 33.54], [-5.92, 7.86, 33.54], [-3.95, 5.32, 33.54], [-0.11, 6.2, 33.54], [-4.47, 9.82, 33.54], [0.42, 1.68, 33.54], [1.99, 5.47, 31.77], [-2.03, 9.31, 31.65], [-4.48, 7.78, 31.51], [-0.32, 3.79, 31.55], [-0.01, 1.74, 31.41], [-4.03, 9.83, 31.43], [-3.99, 5.76, 31.45], [-0.02, 5.8, 31.43], [-7.52, 7.79, 31.37], [-2.01, 6.22, 31.27], [-3.51, 3.78, 31.2], [1.98, 2.17, 31.1], [-2.08, 3.67, 29.31], [-1.99, 7.95, 29.33], [1.96, 3.88, 29.24], [-6.0, 7.71, 29.36], [-4.42, 5.84, 29.34], [0.43, 5.79, 29.32], [-3.57, 9.83, 29.33], [-0.41, 1.8, 29.32], [-0.02, 7.84, 27.59], [-5.96, 9.87, 26.76], [-4.03, 11.86, 27.56], [-1.99, 5.85, 26.76], [-3.97, 9.81, 27.18], [-0.01, 1.75, 27.19], [0.0, 5.78, 27.18], [-3.99, 5.8, 27.19], [-1.99, 9.96, 26.73], [1.99, 5.96, 26.73], [0.13, 3.79, 27.5], [-3.91, 7.83, 27.54]], "largest_force_eV_per_A": 0.046}, "notes_on_the_results": {"warnings": ["In the slab of PbZrO₃, the elements' potentials have shifted from the bulk's by amounts that differ by 0.40 eV, and their mean places its edges."]}, "run_times": ["structure search with the learned potential PET-MAD and D3 (220 atoms): 928 s on 16 vCPUs (AMD EPYC).", "r²SCAN+rVV10 potentials and edges of a bulk crystal in our DFT code, 2 runs (5 to 40 atoms): 7 to 16 s each on 16 vCPUs (Intel Xeon).", "HSE06 band edges of a bulk crystal in our DFT code (5 atoms): 14 s on 16 vCPUs (Intel Xeon).", "HSE06 band edges of a bulk crystal in our DFT code (40 atoms): 50 s on 60 vCPUs (AMD EPYC).", "r²SCAN+rVV10 relaxation of a slab in our DFT code, 7 runs (100 to 220 atoms): 77 to 1,220 s each on 16 vCPUs (AMD EPYC, Intel Xeon).", "r²SCAN+rVV10 single point of a slab in our DFT code, 7 runs (100 to 220 atoms): 58 to 500 s each on 16 vCPUs (AMD EPYC, Intel Xeon)."]}